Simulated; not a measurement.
{"material": "Fm-3m LaP(100) on Fm-3m Na₂Te(111)", "family": "junctions of semiconductors and insulators", "design": {"substrate": "Na2Te", "film": "LaP", "fit": 1}, "method": "One abrupt interface between two stoichiometric slabs in vacuum, at 0 K, with the film strained to the substrate. Indices are on the axes of each space group's standard setting. Each crystal was relaxed beforehand in r²SCAN+rVV10 in VASP. The learned potential PET-MAD ranked its faces and endings, and with D3 chose the arrangement, and but for magnetic metals and some other magnets set the film's thinning and inner displacements and each slab's far face, which DFT holds as they are. r²SCAN+rVV10 in our DFT code (PAW, 480 eV, dipole correction) relaxed up to 6 Å on each side of the interface, and the same atoms of each slab alone, for up to three pairs of endings. The values are those of the pair with the highest work of separation less the cost of its two cuts, which is the potential's less what the bare slabs gain in DFT. Band edges are those of the unstrained bulk crystals in HSE06, plus any spin–orbit shift from r²SCAN in VASP, lined up by the atoms' potentials in each slab's middle, and followed to the interface along any field there.", "check_against_measurements": {"summary": "The valence offsets were compared with published measurements on 103 pairs, whatever face was measured, and the conduction offsets on 40, many of them derived from measured gaps. They were 0.91 and 0.93 eV off (root mean square). Half of the valence offsets were within 0.38 eV, but 19 missed by over 1 eV, and the worst by 3.9 eV. Sorted afterwards, those with a face that is said to be made neutral by a partly filled plane, or with a warning of a field, did no better than predicting no change, and those with a gap of over 6 eV were about 1.2 eV off. The work and the dipole are unchecked. About a fifth of the library was added after this comparison: most of its magnets, ordered alloys and semimetals, every crystal of over 24 atoms, and those with Pr, Nd or a noble gas.", "properties": {"valence offset": {"bar": "missed, with a mean error in a change of 0.92 eV, against a bar of 0.35 and 1.76 for predicting no change", "least_change_taken_as_resolved": "0.95 eV"}, "conduction offset": {"bar": "missed, with a mean error in a change of 0.70 eV, against a bar of 0.35 and 1.42 for predicting no change", "least_change_taken_as_resolved": "0.95 eV"}}}, "known_limit": "Our DFT code often warns that a k-mesh, which is shifted off Γ, lacks the crystal's symmetry. For 107 bulk crystals with that warning, the HSE06 gaps were within 0.1 eV of VASP's. Its effect on the slabs is untested.", "warnings": ["Nothing tests how far the two crystals would react in time, or whether this interface could be grown. Other faces, endings or oxygen contents can give very different values."], "caution": "Some of these results are doubtful; see the notes after them.", "substrate": {"formula": "Na2Te", "space_group": "Fm-3m", "lattice_lengths_A": [7.223, 7.223, 7.223], "face": "(111)", "cells_in_the_ending": 1, "outer_planes_before_relaxing": "Na, Te at 1.0 Å, Na at 2.1 Å", "on_the_relaxed_bare_face": "each element's outermost atom lies at a depth of 0.0 Å for Na and 0.8 Å for Te", "hse06_gap_eV": 2.72, "r2scan_rvv10_gap_without_spin_orbit_coupling_eV": 2.66, "spin_orbit_coupling_included": true, "bare_ionisation_energy_eV": 4.42, "bare_electron_affinity_eV": 1.7}, "film": {"formula": "LaP", "space_group": "Fm-3m", "lattice_lengths_A": [6.05, 6.05, 6.05], "face": "(100)", "cells_in_the_ending": 1, "outer_planes_before_relaxing": "LaP, LaP at 3.0 Å", "on_the_relaxed_bare_face": "each element's outermost atom lies at a depth of 0.0 Å for P and 0.0 Å for La", "note": "The lattice lengths are the unstrained crystal's, and the bare levels the strained film's.", "hse06_gap_eV": 0.07, "r2scan_rvv10_gap_without_spin_orbit_coupling_eV": 0.05, "spin_orbit_coupling_included": true, "bare_ionisation_energy_eV": 4.11, "bare_electron_affinity_eV": 4.03}, "fit": "6 cells of LaP(100) on 5 of Na₂Te(111), with [01-1] along [1-21], in 113.0 Å² and 171 atoms; the film is strained by +3.4% and −0.5% in the plane and −0.1% along its normal", "values": {"valence_offset_eV": 1.06, "conduction_offset_eV": -1.58, "work_of_separation_J_per_m2": 0.58, "shortest_distance_across_A": 2.8, "interface_dipole_eV": 0.75, "alignment": "straddling (type I), with the lower conduction edge in LaP and the higher valence edge in LaP"}, "standard_errors": {}, "definitions": {"valence_offset_eV": "The film's valence edge less the substrate's.", "conduction_offset_eV": "The film's conduction edge less the substrate's.", "work_of_separation_J_per_m2": "The energy to part the interface into two relaxed slabs, with the film still strained.", "shortest_distance_across_A": "The shortest distance between an atom of the substrate and one of the film.", "interface_dipole_eV": "How far joining raises the film's levels against the substrate's, from where a common vacuum level puts them."}, "search": ["the learned potential PET-MAD, with D3's dispersion, relaxed 32 placings, and has a work of separation of 0.65 J/m² for this one", "Na₂Te ends, before relaxing and in one cell of its face, in Na, Te at 1.0 Å, Na at 2.1 Å", "LaP ends, before relaxing and in one cell of its face, in LaP, LaP at 3.0 Å"], "other_endings": [], "bonding": "shortest distance across 2.80 Å (P–Na, the film's atom first); contacts within 1.17 times their covalent radii and 0.7 Å of both atoms' shortest: P–Na 4.4 per nm² at 2.80–3.06 Å, La–Na 2.7 per nm² at 3.43–3.65 Å, La–Te 3.5 per nm² at 3.61–3.76 Å", "structure": {"cell_A": [[0.0, 8.847, 0.0], [-12.769, -4.423, 0.0], [0.0, 0.0, 56.0]], "symbols": "Na Te Na Na Te Na Na Te Na Na Te Na Na Te Na Na Te Na Na Te Na Na Te Na Na Te Na Na Te Na Na Te Na Na Te Na Na Te Na Na Te Na Na Te Na Na Te Na Na Te Na Na Te Na Na Te Na Na Te Na Na Te Na Na Te Na Na Te Na Na Te Na Na Te Na La P La P La P La P La P La P La P La P La P La P La P La P La P La P La P La P La P La P La P La P La P La P La P La P La P La P La P La P La P La P La P La P La P La P La P La P La P La P La P La P La P La P La P La P La P La P La P La P", "substrate_atoms": 75, "positions_from_the_learned_potential_A": [[-7.66, 1.48, 6.96], [-10.21, 2.95, 7.83], [-10.21, 0.01, 8.93], [-10.22, 2.95, 10.99], [-10.22, 0.0, 12.04], [-7.66, 1.47, 13.08], [-10.22, 0.0, 15.17], [-7.66, 1.47, 16.21], [-10.22, 2.95, 17.25], [-7.66, 1.47, 19.34], [-10.22, 2.95, 20.38], [-10.23, -0.0, 21.39], [-10.21, 3.0, 23.46], [-10.28, 0.02, 24.52], [-7.84, 1.58, 25.37], [-2.55, 1.48, 6.96], [-5.1, 2.95, 7.83], [-5.1, 0.01, 8.93], [-5.11, 2.95, 10.99], [-5.11, 0.0, 12.04], [-2.55, 1.47, 13.08], [-5.11, 0.0, 15.17], [-2.55, 1.47, 16.21], [-5.11, 2.95, 17.25], [-2.55, 1.47, 19.34], [-5.11, 2.95, 20.38], [-5.13, -0.0, 21.39], [-5.09, 2.95, 23.44], [-5.24, 0.02, 24.53], [-2.76, 1.61, 25.43], [-5.11, 5.9, 6.96], [-7.66, -1.47, 7.83], [-7.65, 4.43, 8.93], [-7.67, -1.48, 10.99], [-7.66, 4.42, 12.04], [-5.11, 5.9, 13.08], [-7.66, 4.42, 15.17], [-5.11, 5.9, 16.21], [-7.66, -1.47, 17.25], [-5.11, 5.9, 19.34], [-7.66, -1.47, 20.38], [-7.64, 4.42, 21.38], [-7.67, -1.46, 23.44], [-7.52, 4.45, 24.53], [-4.94, 6.0, 25.37], [-10.21, -2.95, 6.96], [-12.77, -1.47, 7.83], [-12.76, -4.42, 8.93], [-0.0, 2.95, 10.99], [0.0, 0.0, 12.04], [-10.22, -2.95, 13.08], [0.0, 0.0, 15.17], [-10.22, -2.95, 16.21], [-12.77, -1.47, 17.25], [-10.22, -2.95, 19.34], [0.0, 2.95, 20.38], [-12.77, -4.42, 21.44], [-0.0, 2.91, 23.52], [-12.75, -4.41, 24.66], [-10.0, -2.83, 25.4], [-12.77, 1.48, 6.96], [-2.55, 7.37, 7.83], [-2.55, 4.43, 8.93], [-2.56, 7.37, 10.99], [-2.55, 4.42, 12.04], [-0.0, 5.9, 13.08], [-2.55, 4.42, 15.17], [0.0, 5.9, 16.21], [-2.55, 7.37, 17.25], [0.0, 5.9, 19.34], [-2.55, 7.37, 20.38], [-2.54, 4.42, 21.38], [-2.56, 7.42, 23.46], [-2.5, 4.44, 24.52], [-0.02, 5.95, 25.39], [-4.34, 6.26, 48.98], [-2.22, 4.05, 49.04], [-2.21, 4.04, 46.06], [-4.35, 6.25, 46.08], [-4.34, 6.25, 43.08], [-2.21, 4.04, 43.08], [-2.21, 4.04, 40.06], [-4.34, 6.25, 40.06], [-4.34, 6.25, 37.04], [-2.21, 4.04, 37.04], [-2.21, 4.04, 34.02], [-4.34, 6.25, 34.02], [-4.35, 6.24, 31.04], [-2.23, 4.05, 31.03], [-2.22, 4.06, 28.06], [-4.37, 6.26, 28.12], [-4.34, 1.84, 48.98], [-2.22, -0.38, 49.04], [-2.21, -0.38, 46.06], [-4.35, 1.83, 46.08], [-4.34, 1.83, 43.08], [-2.21, -0.39, 43.08], [-2.21, -0.39, 40.06], [-4.34, 1.83, 40.06], [-4.34, 1.83, 37.04], [-2.21, -0.39, 37.04], [-2.21, -0.39, 34.02], [-4.34, 1.83, 34.02], [-4.34, 1.85, 31.02], [-2.21, -0.38, 31.03], [-2.16, -0.41, 28.17], [-4.28, 1.85, 28.06], [-8.6, -2.59, 48.98], [-6.47, 4.05, 49.04], [-6.47, 4.04, 46.06], [-8.61, -2.59, 46.08], [-8.6, -2.6, 43.08], [-6.47, 4.04, 43.08], [-6.47, 4.04, 40.06], [-8.6, -2.6, 40.06], [-8.6, -2.6, 37.04], [-6.47, 4.04, 37.04], [-6.47, 4.04, 34.02], [-8.6, -2.6, 34.02], [-8.6, -2.58, 31.02], [-6.49, 4.04, 31.0], [-6.53, 4.04, 28.06], [-8.67, -2.59, 28.07], [-8.6, 1.84, 48.98], [-6.47, -0.38, 49.04], [-6.47, -0.38, 46.06], [-8.61, 1.83, 46.08], [-8.6, 1.83, 43.08], [-6.47, -0.39, 43.08], [-6.47, -0.39, 40.06], [-8.6, 1.83, 40.06], [-8.6, 1.83, 37.04], [-6.47, -0.39, 37.04], [-6.47, -0.39, 34.02], [-8.6, 1.83, 34.02], [-8.59, 1.82, 31.03], [-6.46, -0.38, 31.0], [-6.4, -0.38, 28.07], [-8.57, 1.84, 28.11], [-0.08, 1.84, 48.98], [-10.73, 4.05, 49.04], [-10.72, 4.04, 46.06], [-0.09, 1.83, 46.08], [-0.09, 1.83, 43.08], [-10.73, 4.04, 43.08], [-10.73, 4.04, 40.06], [-0.09, 1.83, 40.06], [-0.09, 1.83, 37.04], [-10.73, 4.04, 37.04], [-10.73, 4.04, 34.02], [-0.09, 1.83, 34.02], [-0.08, 1.86, 31.04], [-10.74, 4.04, 31.02], [-10.8, 4.03, 28.14], [-0.1, 1.89, 28.1], [-0.08, 6.26, 48.98], [-10.73, -0.38, 49.04], [-10.72, -0.38, 46.06], [-0.09, 6.25, 46.08], [-0.09, 6.25, 43.08], [-10.73, -0.39, 43.08], [-10.73, -0.39, 40.06], [-0.09, 6.25, 40.06], [-0.09, 6.25, 37.04], [-10.73, -0.39, 37.04], [-10.73, -0.39, 34.02], [-0.09, 6.25, 34.02], [-0.08, 6.22, 31.07], [-10.72, -0.37, 31.02], [-10.7, -0.37, 28.06], [-0.09, 6.24, 28.16]], "relaxed_positions_A": [[-7.66, 1.48, 6.96], [-10.21, 2.95, 7.83], [-10.21, 0.01, 8.93], [-10.22, 2.95, 10.99], [-10.22, 0.0, 12.04], [-7.66, 1.47, 13.08], [-10.22, 0.0, 15.17], [-7.66, 1.47, 16.21], [-10.22, 2.95, 17.25], [-7.66, 1.47, 19.34], [-10.22, 2.95, 20.38], [-10.24, -0.0, 21.41], [-10.22, 3.0, 23.48], [-10.29, 0.01, 24.52], [-7.85, 1.57, 25.39], [-2.55, 1.48, 6.96], [-5.1, 2.95, 7.83], [-5.1, 0.01, 8.93], [-5.11, 2.95, 10.99], [-5.11, 0.0, 12.04], [-2.55, 1.47, 13.08], [-5.11, 0.0, 15.17], [-2.55, 1.47, 16.21], [-5.11, 2.95, 17.25], [-2.55, 1.47, 19.34], [-5.11, 2.95, 20.38], [-5.13, -0.0, 21.41], [-5.09, 2.95, 23.47], [-5.23, 0.02, 24.53], [-2.75, 1.6, 25.46], [-5.11, 5.9, 6.96], [-7.66, -1.47, 7.83], [-7.65, 4.43, 8.93], [-7.67, -1.48, 10.99], [-7.66, 4.42, 12.04], [-5.11, 5.9, 13.08], [-7.66, 4.42, 15.17], [-5.11, 5.9, 16.21], [-7.66, -1.47, 17.25], [-5.11, 5.9, 19.34], [-7.66, -1.47, 20.38], [-7.64, 4.42, 21.41], [-7.68, -1.47, 23.47], [-7.53, 4.44, 24.53], [-4.94, 5.99, 25.39], [-10.21, -2.95, 6.96], [-12.77, -1.47, 7.83], [-12.76, -4.42, 8.93], [-0.0, 2.95, 10.99], [0.0, 0.0, 12.04], [-10.22, -2.95, 13.08], [0.0, 0.0, 15.17], [-10.22, -2.95, 16.21], [-12.77, -1.47, 17.25], [-10.22, -2.95, 19.34], [0.0, 2.95, 20.38], [-12.77, -4.42, 21.45], [-0.0, 2.91, 23.54], [-12.75, -4.41, 24.62], [-10.0, -2.83, 25.43], [-12.77, 1.48, 6.96], [-2.55, 7.37, 7.83], [-2.55, 4.43, 8.93], [-2.56, 7.37, 10.99], [-2.55, 4.42, 12.04], [0.0, 5.9, 13.08], [-2.55, 4.42, 15.17], [0.0, 5.9, 16.21], [-2.55, 7.37, 17.25], [0.0, 5.9, 19.34], [-2.55, 7.37, 20.38], [-2.54, 4.42, 21.4], [-2.55, 7.43, 23.48], [-2.5, 4.44, 24.51], [-0.02, 5.96, 25.4], [-4.34, 6.27, 49.05], [-2.22, 4.06, 49.11], [-2.21, 4.06, 46.13], [-4.35, 6.27, 46.15], [-4.34, 6.26, 43.16], [-2.22, 4.05, 43.16], [-2.22, 4.05, 40.13], [-4.34, 6.26, 40.13], [-4.34, 6.26, 37.11], [-2.22, 4.05, 37.11], [-2.22, 4.05, 34.09], [-4.34, 6.26, 34.09], [-4.35, 6.25, 31.08], [-2.22, 4.05, 31.08], [-2.22, 4.06, 28.09], [-4.37, 6.26, 28.14], [-4.34, 1.85, 49.05], [-2.22, -0.36, 49.11], [-2.21, -0.37, 46.13], [-4.35, 1.84, 46.15], [-4.34, 1.84, 43.16], [-2.22, -0.37, 43.16], [-2.22, -0.37, 40.13], [-4.34, 1.84, 40.13], [-4.34, 1.84, 37.11], [-2.22, -0.37, 37.11], [-2.22, -0.37, 34.09], [-4.34, 1.84, 34.09], [-4.34, 1.85, 31.06], [-2.21, -0.38, 31.07], [-2.17, -0.4, 28.18], [-4.27, 1.85, 28.1], [-8.6, -2.57, 49.05], [-6.47, 4.06, 49.11], [-6.47, 4.06, 46.13], [-8.61, -2.58, 46.15], [-8.6, -2.58, 43.16], [-6.47, 4.05, 43.16], [-6.47, 4.05, 40.13], [-8.6, -2.58, 40.13], [-8.6, -2.58, 37.11], [-6.47, 4.05, 37.11], [-6.47, 4.05, 34.09], [-8.6, -2.58, 34.09], [-8.6, -2.58, 31.06], [-6.48, 4.05, 31.05], [-6.53, 4.05, 28.08], [-8.67, -2.58, 28.1], [-8.6, 1.85, 49.05], [-6.47, -0.36, 49.11], [-6.47, -0.37, 46.13], [-8.61, 1.84, 46.15], [-8.6, 1.84, 43.16], [-6.47, -0.37, 43.16], [-6.47, -0.37, 40.13], [-8.6, 1.84, 40.13], [-8.6, 1.84, 37.11], [-6.47, -0.37, 37.11], [-6.47, -0.37, 34.09], [-8.6, 1.84, 34.09], [-8.59, 1.83, 31.08], [-6.46, -0.37, 31.05], [-6.4, -0.38, 28.09], [-8.56, 1.84, 28.13], [-0.08, 1.85, 49.05], [-10.73, 4.06, 49.11], [-10.73, 4.06, 46.13], [-0.09, 1.84, 46.15], [-0.09, 1.84, 43.16], [-10.73, 4.05, 43.16], [-10.73, 4.05, 40.13], [-0.09, 1.84, 40.13], [-0.09, 1.84, 37.11], [-10.73, 4.05, 37.11], [-10.73, 4.05, 34.09], [-0.09, 1.84, 34.09], [-0.09, 1.86, 31.08], [-10.74, 4.05, 31.06], [-10.79, 4.03, 28.16], [-0.1, 1.89, 28.13], [-0.08, 6.27, 49.05], [-10.73, -0.36, 49.11], [-10.73, -0.37, 46.13], [-0.09, 6.27, 46.15], [-0.09, 6.26, 43.16], [-10.73, -0.37, 43.16], [-10.73, -0.37, 40.13], [-0.09, 6.26, 40.13], [-0.09, 6.26, 37.11], [-10.73, -0.37, 37.11], [-10.73, -0.37, 34.09], [-0.09, 6.26, 34.09], [-0.08, 6.24, 31.11], [-10.72, -0.37, 31.08], [-10.71, -0.36, 28.08], [-0.08, 6.24, 28.18]], "largest_force_eV_per_A": 0.028}, "notes_on_the_results": {"warnings": ["r²SCAN all but closes LaP's gap, so its edges are less sure."]}, "run_times": ["structure search with the learned potential PET-MAD and D3 (171 atoms): 111 s on 16 vCPUs (Intel Xeon).", "r²SCAN+rVV10 potentials and edges of a bulk crystal in our DFT code, 2 runs (2 to 3 atoms): 5 s each on 16 vCPUs (AMD EPYC).", "HSE06 band edges of a bulk crystal in our DFT code, 2 runs (2 to 3 atoms): 6 s each on 16 vCPUs (AMD EPYC).", "r²SCAN+rVV10 relaxation of a slab in our DFT code, 3 runs (75 to 171 atoms): 38 to 1,032 s each on 16 vCPUs (AMD EPYC, Intel Xeon).", "r²SCAN+rVV10 single point of a slab in our DFT code, 3 runs (75 to 171 atoms): 102 to 1,004 s each on 16 vCPUs (Intel Xeon)."]}